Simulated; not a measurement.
{"series": "Wet etching by ClO⁻, as an oxidant, with 3 further water molecules: SiH–SiH₃, with SiH₃ or OSiH₃ on the centre", "what_changes": "the number of OSiH₃ groups on the centre", "about": "These values are gathered from the members' own records, and the series may have further members that aren't given here. A pair of members is compared in the methods that have both. The methods disagree on it if two put it in opposite orders, each by more than any stated margin, and it's otherwise too close to tell if one is within that margin. Signs are counted likewise. A percentage is null where the mean size is within the margin. Agreement between methods doesn't show that they're right.", "quantities": [{"quantity": "the free-energy barrier at 25 °C, in kJ/mol, as the largest rise from the separate reactants, their complex or an intermediate", "methods_and_checks": ["Each cluster is a free molecule, whose name gives the bond that breaks after a dash, or as atoms 1 and 2 of its SMILES, and one step's rate isn't a film's etch rate. The functionals' values are def2-TZVPD single points by PySCF 2.15.1, in SMD water unless another continuum is named, on B3LYP-D4's structures, which a learned potential proposed, and with B3LYP-D4's vibrations. Any CCSD(T) is Psi4 1.11's DLPNO, with MP2's correction to the basis limit and ωB97M-V's solvation. The separate reactants are the cluster alone, and the etchant with its waters, each at 1 mol/L but for water, which is pure. Every method's barrier is along the path whose top is the lowest found by ωB97M-V, though it may start from a minimum beside that path, and every method's highest free energy is on that same path, which needn't be the lowest by the other methods. These calculations missed their check against measurements. ωB97M-V's barriers are 13 kJ/mol (17%) off on average for molecules in water, and order 49 of 53 clearly different pairs rightly, but its differences are about as far off as the measured ones are large. Against films' etch rates it's 27 kJ/mol (30%) off for Si, Ge and their compounds, and 44 (54%) too low for metals' oxides. It orders only 24 of 35 clear pairs of films rightly, and wrongly makes nitride faster than silica in dilute HF, and Ge slower than Si in H₂O₂.", "The products' complex is the lowest oxidised form that was found, which may lie further steps beyond the last saddle.", "The search sought only the transfer of the oxidant's O, and not of its Cl, which may be much faster."], "members": [{"member": "SiH(SiH₃)₂–SiH₃", "note": "Oxidation in one step. Its record lists a doubt.", "ωB97M-V": 55.6, "PBE0-D3(BJ)": 52.1, "r²SCAN-D4": 37.8, "LC-ωPBE-D3(BJ)": 77.2, "CCSD(T)": 56.3, "ωB97M-V in C-PCM": 57.0}, {"member": "SiH(OSiH₃)(SiH₃)–SiH₃", "note": "Oxidation in one step.", "ωB97M-V": 43.0, "PBE0-D3(BJ)": 49.1, "LC-ωPBE-D3(BJ)": 51.8, "ωB97M-V in C-PCM": 40.9}, {"member": "SiH(OSiH₃)₂–SiH₃", "note": "Oxidation in several steps.", "ωB97M-V": 35.3, "PBE0-D3(BJ)": 40.4, "r²SCAN-D4": 35.1, "LC-ωPBE-D3(BJ)": 54.9, "ωB97M-V in C-PCM": 33.0}]}, {"quantity": "the path's highest free energy above the separate reactants at 25 °C, in kJ/mol", "methods_and_checks": ["Each cluster is a free molecule, whose name gives the bond that breaks after a dash, or as atoms 1 and 2 of its SMILES, and one step's rate isn't a film's etch rate. The functionals' values are def2-TZVPD single points by PySCF 2.15.1, in SMD water unless another continuum is named, on B3LYP-D4's structures, which a learned potential proposed, and with B3LYP-D4's vibrations. Any CCSD(T) is Psi4 1.11's DLPNO, with MP2's correction to the basis limit and ωB97M-V's solvation. The separate reactants are the cluster alone, and the etchant with its waters, each at 1 mol/L but for water, which is pure. Every method's barrier is along the path whose top is the lowest found by ωB97M-V, though it may start from a minimum beside that path, and every method's highest free energy is on that same path, which needn't be the lowest by the other methods. These calculations missed their check against measurements. ωB97M-V's barriers are 13 kJ/mol (17%) off on average for molecules in water, and order 49 of 53 clearly different pairs rightly, but its differences are about as far off as the measured ones are large. Against films' etch rates it's 27 kJ/mol (30%) off for Si, Ge and their compounds, and 44 (54%) too low for metals' oxides. It orders only 24 of 35 clear pairs of films rightly, and wrongly makes nitride faster than silica in dilute HF, and Ge slower than Si in H₂O₂.", "The products' complex is the lowest oxidised form that was found, which may lie further steps beyond the last saddle.", "The search sought only the transfer of the oxidant's O, and not of its Cl, which may be much faster."], "members": [{"member": "SiH(SiH₃)₂–SiH₃", "ωB97M-V": 55.6, "PBE0-D3(BJ)": 52.1, "r²SCAN-D4": 37.8, "LC-ωPBE-D3(BJ)": 77.2, "CCSD(T)": 56.3, "ωB97M-V in C-PCM": 57.0}, {"member": "SiH(OSiH₃)(SiH₃)–SiH₃", "ωB97M-V": 43.0, "PBE0-D3(BJ)": 49.1, "LC-ωPBE-D3(BJ)": 51.8, "ωB97M-V in C-PCM": 40.9}, {"member": "SiH(OSiH₃)₂–SiH₃", "ωB97M-V": 35.3, "PBE0-D3(BJ)": 40.4, "r²SCAN-D4": 35.1, "LC-ωPBE-D3(BJ)": 54.9, "ωB97M-V in C-PCM": 33.0}]}]}